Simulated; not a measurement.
{"formula": "LaPtGaSi", "space_group": "Cmcm", "property": "Bader charges", "method": {"name": "r²SCAN, with Bader's analysis of the density", "program": "our DFT code", "known_error": "In our tests on over 100 crystals, our DFT code's and VASP's mean charges of an element differed by 0.01 e in the median, and by about 0.3 e at most, in perchlorates, where our DFT code's match a calculation with all the electrons."}, "notes": ["A Bader charge is not an oxidation state: in a salt it's usually smaller, and in an alloy it also counts how the atoms share the space.", "Our own script averages the atoms' charges, and gives any maximum of the density on a bond between two like atoms of a non-metal or metalloid to those atoms.", "Electrons between the atoms, as in an electride, count as an atom's unless the density has a maximum there.", "The values leave out spin–orbit coupling."], "values": {"mean_charges_e": {"La": 1.57, "Pt": -1.86, "Ga": -0.51, "Si": 0.81}, "mean_basin_volumes_Å3": {"La": 22.1, "Pt": 24.8, "Ga": 22.9, "Si": 12.4}}, "structure": {"cell": {"a": 4.373, "b": 17.352, "c": 4.332}, "sites": [["La", "4c", 0, 0.1115, 0.25], ["Pt", "4c", 0, 0.3154, 0.25], ["Ga", "4c", 0, 0.462, 0.25], ["Si", "4c", 0, 0.7503, 0.25]], "relaxed_in": "r²SCAN", "starting_structure": "a guess, made by putting other elements into another crystal's structure, and relaxing or resizing it with learned potentials"}, "ground_state": {"method": "r²SCAN", "program": "our DFT code", "energy_above_hull_meV_per_atom": 0, "magnetic_order": "none"}, "run_times": {"this_property": ["Our DFT code, r²SCAN single point with Bader charges (8 atoms, 512 k-points): 31 s on 4 vCPUs (AMD EPYC)."]}}